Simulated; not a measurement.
{"reaction": "WCl5 + Si(OSiH3)3 → WCl4 + SiCl(OSiH3)3", "site": "Si(OSiH3)3 stands for an E′ centre, which is a threefold Si with an unpaired electron. The surface is silica.", "what": "Abstraction. It breaks W–Cl, and makes Si–Cl.", "about": "In area-selective deposition, unwanted growth often starts at a few sites or flaws of the surface that should stay bare. This is one first reaction at such a site, of a precursor, a fragment of one, an inhibitor, a co-reactant or a by-product. The second reactant is a small molecule that stands for one site of a surface, and its other groups only cap the bonds that would go on into the solid. It's free in the gas, so it lacks the solid's stiffness, crowding and neighbouring sites, and a cap that bends round and binds can set a value or a trend. Each molecule is taken as a monomer, though some dimerise, as many of Al's do. The entropies and rates are those of two free molecules, so they don't give a chance of sticking to a surface. The reaction was listed by rule, so the same pair may react faster in another way, and its molecules may never have been made. A complex may be held by a cap, and needn't be the lowest. Formulas show which atoms were joined at the start, and no multiple bonds.", "method": {"program": "PySCF 2.15.1, in Gaussian basis sets with density fitting. Elements beyond Kr have scalar-relativistic core potentials, and lighter ones no relativity.", "search": "The learned potential OrbMol-v2 searched each molecule's shapes, conformers and spins. It sought the path from random guesses with the bonds half made, and by drawing the free molecules together, and followed each saddle down on both sides. Isomers of one complex are taken to interconvert freely.", "structures": "The lowest few forms of each molecule and the lowest path's saddles were relaxed in ωB97X-D3(BJ), in def2-TZVP with def2-SVP on C and H. So were that path's intermediates, and the reactants' complex and the deepest one where the potential binds them by over 34 kJ/mol, in one whole spin. That functional also gave the harmonic vibrations (by finite differences), the dipoles, the Mayer bond orders and the Hirshfeld charges, whose free atoms are spherical, spin-restricted Hartree–Fock ones.", "energies": "Single points on those structures in def2-TZVPD, with no counterpoise correction. ωB97M-V is the main method, and each molecule has the spin that is lowest in it. Open shells are unrestricted, and so is a singlet saddle, pair's complex or molecule with a partly filled d shell, where ωB97X-D3(BJ) finds that lower. Those states were tested for stability only in that functional, from which the others start. The d⁰ molecules of Cr, Ru and Os were tested too, unless a doubt says otherwise, but are taken as open shells only where all four functionals prefer that by 8 kJ/mol or more, since exact exchange favours it. Other singlet molecules are restricted and untested. r²SCAN has no exact exchange, and usually puts barriers too low. Spin–orbit coupling is left out, but for the levels of free O, OH and halogen atoms, which are from separate first-order PBE0 runs in our DFT code.", "CCSD(T)": "On restricted Hartree–Fock orbitals with a frozen core, in def2-TZVPP, plus MP2's change on going to def2-QZVPP. It isn't extrapolated to a complete basis. Transition metals' outer s and p shells, and the d shells of Ga to Br and In to I, are correlated in these valence bases with no counterpoise correction, which overbinds their saddles and complexes (by up to 26 kJ/mol, or 39%, in a few tests in MP2).", "thermal_terms": "Ideal gases at 1 bar, of rigid rotors with unscaled harmonic vibrations, each in one conformer. The entropy of modes under about 100 cm⁻¹ is damped by Grimme's formula. All the methods share these terms.", "rates": "Transition-state theory from the free reactants over each saddle, with Eckart's tunnelling. That is in series with their meeting, as hard spheres 5 Å across, and with the products' parting, by detailed balance with such a meeting (or for a single product, with its falling apart at kT/h). They're forward rates, in the limit of high pressure, with any complex in a steady state. An error of 10 kJ/mol changes one eightfold at 300 °C. The shared entropies' error can be tenfold too, and isn't in the spread."}, "known_errors": ["Against measurements on small molecules, ωB97M-V missed three of our five marks. Its reaction enthalpies are off by 7 kJ/mol on average (8%) in 27 cases with no transition metal, which passed, and by 20 (24%) in 14 with one, which missed. Its 16 rates of abstraction are off threefold on average, which passed. Its 12 other rates are off twentyfold, and their changes between like cases by 106%, which missed. The worst are its only two of transition metals: Ti(NMe2)4 with NH3 is ten million times too slow, for no known reason, and Fe(CO)4 with H2, which changes spin, 20,000 times too fast. Its 20 activation energies are off by 7 kJ/mol (42%), which missed. In that order CCSD(T), which lacks that Ti case, is off by 6%, 16%, elevenfold, eightfold and 21%. Four more cases have no calculated rate. Nearly all the rates are of silanes and germanes, and none is of Mo, W, Ru, Rh or Ir, nor of an exchange between centres, a silylation, an addition to an oxo or a transfer of O.", "In 47 random cases with a rate, most of them small, a separate search from other random starts gave one over ten times higher in 1 (2%), by 300,000 times, and over ten times lower in 2.", "DFT refines only the potential's lowest saddle for a stage, unless that fails. ", "No site's model was checked against a measurement on a surface. So a small difference between two sites may be chance."], "molecules": {"WCl5": {"spin": "doublet", "reacting_bonds": ["W–Cl 2.30 Å, order 1.10"], "charges_e": ["W +0.51"], "dipole_D": 0.77, "symmetry_number": 6}, "Si(OSiH3)3": {"spin": "doublet", "dipole_D": 0.33, "symmetry_number": 3}, "WCl4": {"spin": "triplet", "other_spins_over_it_kJ_mol": {"singlet, as one determinant that mixes spins (⟨S²⟩ is 1.00 in ωB97M-V), so the pure spin's gap can be twice this": {"ωB97M-V": 31.2, "PW6B95-D3(BJ)": 30.3, "PBE0-D3(BJ)": 33.1, "r²SCAN-D4": 39.4}}, "charges_e": ["W +0.48"], "dipole_D": 0.0, "symmetry_number": 12}, "SiCl(OSiH3)3": {"spin": "singlet", "reacting_bonds": ["Si–Cl 2.06 Å, order 1.12"], "charges_e": ["Si +0.57"], "dipole_D": 0.12, "symmetry_number": 3}}, "reaction_enthalpy_at_298_K_kJ_mol": {"ωB97M-V": -263.0, "PW6B95-D3(BJ)": -234.5, "PBE0-D3(BJ)": -232.9, "r²SCAN-D4": -215.8, "CCSD(T)": -240.6, "range": "47.2 kJ/mol, 20% of their mean size", "signs": "agree"}, "of_which_zero_point_kJ_mol": 3.0, "reaction_entropy_at_298_K_J_mol_K": -8.5, "ωB97M-V_reaction_free_energy_at_1_bar_kJ_mol": {"100 °C": -259.6, "200 °C": -258.3, "300 °C": -256.8, "400 °C": -255.3}, "paths": [{"whole_spin": "triplet", "tries": 88, "path": "The lowest found. A lower one may exist.", "stages": [{"no_saddle_in_DFT": "On the potential the free reactants can fall together into the products' complex with no barrier. ωB97X-D3(BJ) single points at 20 places on that approach, from +9 to -309 kJ/mol over those molecules in their lowest spins, rise by 4 kJ/mol, so there may be a barrier of up to about that, but a search from their top found no saddle of this reaction."}], "lowest_complexes_found": [{"what": "the products' complex", "enthalpy_over_the_free_reactants_at_298_K_kJ_mol": {"ωB97M-V": -304.7, "PW6B95-D3(BJ)": -279.8, "PBE0-D3(BJ)": -271.6, "r²SCAN-D4": -245.1, "range": "59.6 kJ/mol, 22% of their mean size", "signs": "agree"}, "entropy_at_298_K_J_mol_K": -200.2, "parting": ["W–Cl 2.63 Å, order 0.34"], "forming": ["Si–Cl 2.10 Å, order 0.93"], "charge_on_the_first_reactants_atoms_e": -0.11, "spin_on_them": 1.98}, {"what": "the reactants' complex", "enthalpy_over_the_free_reactants_at_298_K_kJ_mol": {"ωB97M-V": -56.8, "PW6B95-D3(BJ)": -65.0, "PBE0-D3(BJ)": -53.3, "r²SCAN-D4": -45.6, "range": "19.4 kJ/mol, 35% of their mean size", "signs": "agree"}, "entropy_at_298_K_J_mol_K": -221.3, "parting": ["W–Cl 2.33 Å, order 0.98"], "forming": ["Si–Cl 3.36 Å, order 0.04"], "other_bonds_between_the_two": ["W–O 2.25 Å, order 0.28"], "charge_on_the_first_reactants_atoms_e": 0.01, "spin_on_them": 0.99}]}], "rates": {"no_saddle": "The methods enter only by the reaction's free energy, so their agreement says nothing of the rate's error.", "°C": [100, 200, 300, 400], "log10_rate_constant_cm3_per_molecule_and_s": {"hard spheres": [-9.7, -9.6, -9.6, -9.6]}, "ωB97M-V_log10_chance_per_collision": [0.0, 0.0, 0.0, 0.0], "ωB97M-V_limited_at_300_°C_by": "the reactants' meeting, so this is only a ceiling, and the need to line up can make the real rate far lower"}, "doubts": ["An open 5d shell has strong spin–orbit coupling, which is left out, and can move these energies by tens of kJ/mol."], "notes_on_the_results": {"doubts": ["A stage of the triplet path has no saddle in DFT, and its rate takes that stage to be no bottleneck."]}, "run_times": ["search over shapes, conformers and spins, with the learned potential OrbMol-v2, 4 runs (5 to 17 atoms): 15 to 60 s each on 4 vCPUs (AMD EPYC, Intel Xeon).", "ωB97X-D3(BJ) relaxations and vibrations, and single points in four functionals, in PySCF, 3 runs (5 to 17 atoms): 846 to 1,793 s each on 16 vCPUs (AMD EPYC).", "ωB97X-D3(BJ) relaxations and vibrations, and single points in four functionals, in PySCF (16 atoms): 1,794 s on 8 vCPUs (AMD EPYC).", "search for a reaction's path, with the learned potential OrbMol-v2 (22 atoms): 671 s on 16 vCPUs (AMD EPYC).", "ωB97X-D3(BJ) single points along a path, and a saddle search from its top, in PySCF (22 atoms): 57,768 s on 32 vCPUs (AMD EPYC).", "ωB97X-D3(BJ) relaxation of a complex, its vibrations, and single points in four functionals, in PySCF, 2 runs (22 atoms): 8,128 to 16,824 s each on 32 vCPUs (AMD EPYC).", "CCSD(T) in a triple-zeta basis, and MP2 in that and a quadruple-zeta one, in PySCF, 2 runs (5 to 6 atoms): 1,696 to 5,439 s each on 16 vCPUs (AMD EPYC).", "CCSD(T) in a triple-zeta basis, and MP2 in that and a quadruple-zeta one, in PySCF, 2 runs (16 to 17 atoms): 2,468 to 6,995 s each on 32 vCPUs (AMD EPYC)."]}